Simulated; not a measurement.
{"material": "Pm-3m LaSn₃(110) on P-4m2 InGaP₂(100) [zincblende (110)]", "family": "metals on semiconductors and insulators", "design": {"substrate": "InGaP2", "film": "LaSn3", "fit": 1}, "method": "One abrupt interface between two stoichiometric slabs in vacuum, at 0 K, with the film strained to the substrate. Indices are on the axes of each space group's standard setting. Each crystal was relaxed beforehand in r²SCAN+rVV10 in VASP. The learned potential PET-MAD ranked its faces and endings, and with D3 chose the arrangement, and but for magnetic metals and some other magnets set the film's thinning and inner displacements and each slab's far face, which DFT holds as they are. r²SCAN+rVV10 in our DFT code (PAW, 480 eV, dipole correction) relaxed up to 6 Å on each side of the interface, and the same atoms of each slab alone, for up to three pairs of endings. The values are those of the pair with the highest work of separation less the cost of its two cuts, which is the potential's less what the bare slabs gain in DFT. Band edges are those of the unstrained bulk crystals in HSE06, plus any spin–orbit shift from r²SCAN in VASP, lined up by the atoms' potentials in each slab's middle, and followed to the interface along any field there.", "check_against_measurements": {"summary": "The barriers were compared with published measurements on 249 pairs, whatever face was measured and with a pair's two barriers related by its measured gap, and were 0.45 eV off for electrons and 0.53 for holes (root mean square), with the largest misses on wide gaps. Their differences between two substrates under one metal beat predicting none, though for electrons only narrowly without the gaps of over 5 eV, but those between two metals on one substrate didn't: they were 0.44 eV off against 0.38, though 70% of those measured at 0.2 eV or more had the right sign. The works were compared with those of 62 pairs, mostly from liquid drops on ceramics or glass and then raised by 28% (the median by which the solid metals' calculated surface energies exceed their liquids' measured surface tensions), and were 0.76 J/m² too high on average, most of all on nitrides, SiC and diamond, and their differences were worse than predicting none (1.04 against 0.54 J/m²). The dipole is unchecked. Where two metals' barriers were calculated to differ by 0.65 eV or more, the measured difference was typically a third of that, so a ranking of metals is the calculation's, and may not hold in real contacts. The 25 electron barriers that were calculated at 0.6 eV or less, with 1.5 eV or more for holes, were 0.5 eV too low on average. About a fifth of the library was added after this comparison: most of its magnets, ordered alloys and semimetals, every crystal of over 24 atoms, and those with Pr, Nd or a noble gas. Eleven electron barriers with those metals, seven of them Cr's, were then 0.77 eV off, or 0.43 without Cr on BN, which was 2.2 eV too low. Three more were stopped unfinished.", "properties": {"electron barrier": {"bar": "missed, with an error in a change of substrate of 0.63 eV, against a bar of 0.40 and 1.31 for predicting no change", "least_change_taken_as_resolved": "0.65 eV"}, "hole barrier": {"bar": "missed, with an error in a change of substrate of 0.80 eV, against a bar of 0.40 and 1.71 for predicting no change", "least_change_taken_as_resolved": "0.8 eV"}}, "failed": {"a barrier's change between two metals on one substrate": "an error of 0.44 eV, against a bar of 0.40 and 0.38 for predicting no change", "work of separation": "an error in a change of 1.04 J/m², against a bar of 0.45 and 0.54 for predicting no change"}}, "known_limit": "Against measurements of liquid metals on crystals with a gap, this method's works of separation did worse than predicting no change. They are those of ideal, clean faces, and can be many times the measured ones, above all on diamond, SiC and nitrides.", "warnings": ["Under this face, InGaP₂'s ordered cell has planes with unlike shares of In and Ga, where a random alloy's are alike. So its bare levels and the values belong to this ordering and ending, and needn't be the alloy's.", "InGaP₂ is a small ordered cell, which stands for a crystal whose mixed atoms are usually disordered. Its gap and band edges may differ from a random one's by a few tenths of an eV.", "Nothing tests how far the two crystals would react in time, or whether this interface could be grown. Other faces, endings or oxygen contents can give very different values."], "caution": "Some of these results are doubtful; see the notes after them.", "substrate": {"formula": "InGaP2", "space_group": "P-4m2", "lattice_lengths_A": [3.985, 3.985, 5.709], "face": "(100)", "cells_in_the_ending": 1, "outer_planes_before_relaxing": "InP, GaP at 2.0 Å", "on_the_relaxed_bare_face": "each element's outermost atom lies at a depth of 0.0 Å for P, 0.6 Å for In and 2.1 Å for Ga", "hse06_gap_eV": 1.78, "r2scan_rvv10_gap_without_spin_orbit_coupling_eV": 1.39, "spin_orbit_coupling_included": true, "bare_ionisation_energy_eV": 5.41, "bare_electron_affinity_eV": 3.63}, "film": {"formula": "LaSn3", "space_group": "Pm-3m", "lattice_lengths_A": [4.781, 4.781, 4.781], "face": "(110)", "cells_in_the_ending": 1, "outer_planes_before_relaxing": "Sn, LaSn at 1.7 Å (the cut goes through a plane of Sn₂, and leaves it partly filled, with Sn)", "on_the_relaxed_bare_face": "each element's outermost atom lies at a depth of 0.0 Å for Sn and 1.4 Å for La", "note": "The lattice lengths are the unstrained crystal's, and the bare levels the strained film's.", "bare_work_function_eV": 4.08}, "fit": "2 cells of LaSn₃(110) on 3 of InGaP₂(100), with [1-10] along [011], in 68.2 Å² and 104 atoms; the film is strained by +3.4% and +2.1% in the plane and −1.7% along its normal", "values": {"electron_barrier_eV": 1.02, "hole_barrier_eV": 0.76, "work_of_separation_J_per_m2": 1.14, "shortest_distance_across_A": 2.56, "interface_dipole_eV": -0.58}, "standard_errors": {"work_of_separation_J_per_m2": 0.01, "electron_barrier_eV": 0.03, "hole_barrier_eV": 0.03, "interface_dipole_eV": 0.4, "shortest_distance_across_A": 0.13}, "definitions": {"electron_barrier_eV": "The substrate's conduction edge less the Fermi level.", "hole_barrier_eV": "The Fermi level less the substrate's valence edge.", "work_of_separation_J_per_m2": "The energy to part the interface into two relaxed slabs, with the film still strained.", "shortest_distance_across_A": "The shortest distance between an atom of the substrate and one of the film.", "interface_dipole_eV": "How far joining raises the film's levels against the substrate's, from where a common vacuum level puts them.", "standard_errors": "Rough allowances for tied endings, a field in a slab, charge in r²SCAN's bands or a semimetal's gap on the k-mesh. They aren't statistical, and leave out the method's own error."}, "search": ["the learned potential PET-MAD, with D3's dispersion, relaxed 64 placings of 6 pairs of endings, and has a work of separation of 1.18 J/m² for this one", "InGaP₂ ends, before relaxing and in one cell of its face, in InP, GaP at 2.0 Å", "LaSn₃ ends, before relaxing and in one cell of its face, in Sn, LaSn at 1.7 Å (the cut goes through a plane of Sn₂, and leaves it partly filled, with Sn)", "InGaP₂'s indices are on its ordered cell's axes, and its (100) is the (110) face of its parent zincblende"], "other_endings": ["in the same DFT with LaSn₃ ending in LaSn, Sn₂ at 1.7 Å, which ranks 0.01 J/m² behind: electron barrier 1.08 eV, hole barrier 0.70 eV, dipole −1.38 eV and work of separation 1.11 J/m², with a bare work function of 3.33 eV for LaSn₃ and La–P nearest across (its joined cell's furthest atom, of Sn, moved 1.06 Å)", "in the same DFT with InGaP₂ ending in GaP, InP at 2.0 Å and LaSn₃ ending in LaSn, Sn₂ at 1.7 Å, which ranks 0.13 J/m² behind: electron barrier 0.92 eV, hole barrier 0.86 eV, dipole −1.56 eV and work of separation 0.98 J/m², with a bare ionisation energy of 5.76 eV for InGaP₂, a bare work function of 3.33 eV for LaSn₃ and Sn–P nearest across (its joined cell's furthest atom, of Ga, moved 0.88 Å)", "another pair of endings ties with the first, in this ranking or in the potential's alone, so its values could have come first"], "bonding": "shortest distance across 2.56 Å (Sn–P, the film's atom first); contacts within 1.17 times their covalent radii and 0.7 Å of both atoms' shortest: Sn–P 2.9 per nm² at 2.56–2.65 Å, Sn–In 5.9 per nm² at 3.00–3.22 Å, La–P 2.9 per nm² at 3.08–3.10 Å, La–In 4.4 per nm² at 3.42–3.73 Å", "structure": {"cell_A": [[3.985, 5.709, 0.0], [-7.969, 5.709, 0.0], [0.0, 0.0, 50.4]], "symbols": "Ga P In P Ga P In P Ga P In P Ga P In P Ga P In P Ga P In P Ga P In P Ga P In P Ga P In P Ga P In P Ga P In P Ga P In P Ga P In P Ga P In P Ga P In P Ga P In P Ga P In P Ga P In P Sn La Sn Sn Sn La Sn Sn Sn La Sn Sn Sn La Sn Sn Sn La Sn Sn Sn La Sn Sn Sn La Sn Sn Sn La Sn Sn", "substrate_atoms": 72, "positions_from_the_learned_potential_A": [[-2.0, 8.21, 7.72], [-3.99, 7.16, 7.03], [-3.98, 5.73, 9.16], [-1.99, 9.89, 9.34], [-1.99, 8.55, 11.31], [-3.98, 7.23, 11.25], [-3.98, 5.71, 13.27], [-1.99, 9.87, 13.27], [-1.99, 8.56, 15.26], [-3.98, 7.26, 15.26], [-3.98, 5.71, 17.25], [-1.99, 9.87, 17.25], [-1.99, 8.56, 19.25], [-3.98, 7.26, 19.25], [-3.98, 5.71, 21.24], [-1.99, 9.87, 21.24], [-1.99, 8.56, 23.23], [-3.98, 7.26, 23.23], [-4.0, 5.71, 25.22], [-2.0, 9.86, 25.23], [-2.0, 8.57, 27.22], [-4.02, 7.27, 27.21], [-4.13, 5.62, 29.17], [-2.04, 9.67, 29.3], [-5.98, 8.21, 7.72], [-0.0, 1.45, 7.03], [0.0, 0.02, 9.16], [1.99, 4.18, 9.34], [-5.97, 8.55, 11.31], [0.0, 1.52, 11.25], [0.0, 0.0, 13.27], [1.99, 4.16, 13.27], [1.99, 2.85, 15.26], [-0.0, 1.55, 15.26], [0.0, 0.0, 17.25], [1.99, 4.16, 17.25], [1.99, 2.85, 19.25], [-0.0, 1.55, 19.25], [0.0, 0.0, 21.24], [1.99, 4.16, 21.24], [1.99, 2.85, 23.23], [-0.0, 1.55, 23.23], [-7.95, 5.73, 25.26], [2.0, 4.19, 25.2], [1.98, 2.9, 27.18], [0.03, 1.56, 27.29], [-7.85, 5.73, 29.33], [1.99, 4.24, 29.19], [-2.0, 2.5, 7.72], [-0.0, 7.16, 7.03], [0.0, 5.73, 9.16], [-1.99, 4.18, 9.34], [-1.99, 2.84, 11.31], [0.0, 7.23, 11.25], [0.0, 5.71, 13.27], [-1.99, 4.16, 13.27], [-1.99, 2.85, 15.26], [-0.0, 7.26, 15.26], [0.0, 5.71, 17.25], [-1.99, 4.16, 17.25], [-1.99, 2.85, 19.25], [-0.0, 7.26, 19.25], [0.0, 5.71, 21.24], [-1.99, 4.16, 21.24], [-1.99, 2.85, 23.23], [-0.0, 7.26, 23.23], [-0.0, 5.72, 25.23], [-1.99, 4.17, 25.17], [-1.98, 2.84, 27.11], [0.0, 7.25, 27.24], [-0.04, 5.94, 29.43], [-1.97, 4.26, 28.98], [-6.99, 5.08, 43.37], [-3.94, 5.18, 41.88], [-1.94, 8.05, 42.31], [-4.98, 7.97, 40.24], [-3.09, 10.7, 40.42], [-1.97, 8.02, 38.64], [-3.97, 5.15, 38.69], [-6.96, 5.13, 37.06], [-4.97, 7.99, 37.06], [-4.02, 5.17, 35.5], [-1.92, 7.89, 35.33], [-4.78, 8.13, 33.82], [-6.93, 5.08, 33.74], [-1.84, 8.07, 31.98], [-3.76, 5.08, 32.24], [-5.06, 7.98, 30.76], [-3.01, 2.22, 43.37], [0.05, 2.33, 41.88], [2.04, 5.19, 42.31], [-0.99, 5.12, 40.24], [0.9, 7.84, 40.42], [2.02, 5.16, 38.64], [0.01, 2.29, 38.69], [-2.98, 2.28, 37.06], [-0.99, 5.13, 37.06], [0.08, 2.37, 35.35], [2.14, 5.16, 35.4], [-1.11, 5.12, 33.64], [-3.04, 2.22, 34.01], [1.85, 5.17, 32.16], [0.27, 1.68, 31.82], [-2.45, 2.69, 30.93]], "relaxed_positions_A": [[-2.0, 8.21, 7.72], [-3.99, 7.16, 7.03], [-3.98, 5.73, 9.16], [-1.99, 9.89, 9.34], [-1.99, 8.55, 11.31], [-3.98, 7.23, 11.25], [-3.98, 5.71, 13.27], [-1.99, 9.87, 13.27], [-1.99, 8.56, 15.26], [-3.98, 7.26, 15.26], [-3.98, 5.71, 17.25], [-1.99, 9.87, 17.25], [-1.99, 8.56, 19.25], [-3.98, 7.26, 19.25], [-3.98, 5.71, 21.24], [-1.99, 9.87, 21.24], [-1.99, 8.56, 23.23], [-3.98, 7.26, 23.23], [-3.99, 5.71, 25.22], [-1.99, 9.86, 25.23], [-1.99, 8.57, 27.23], [-4.0, 7.28, 27.2], [-4.09, 5.64, 29.16], [-2.01, 9.66, 29.33], [-5.98, 8.21, 7.72], [-0.0, 1.45, 7.03], [0.0, 0.02, 9.16], [1.99, 4.18, 9.34], [-5.97, 8.55, 11.31], [0.0, 1.52, 11.25], [0.0, 0.0, 13.27], [1.99, 4.16, 13.27], [1.99, 2.85, 15.26], [0.0, 1.55, 15.26], [0.0, 0.0, 17.25], [1.99, 4.16, 17.25], [1.99, 2.85, 19.25], [0.0, 1.55, 19.25], [0.0, 0.0, 21.24], [1.99, 4.16, 21.24], [1.99, 2.85, 23.23], [0.0, 1.55, 23.23], [-7.93, 5.75, 25.27], [2.01, 4.21, 25.19], [2.01, 2.93, 27.18], [0.05, 1.58, 27.3], [-7.79, 5.77, 29.37], [2.02, 4.32, 29.18], [-2.0, 2.5, 7.72], [-0.0, 7.16, 7.03], [0.0, 5.73, 9.16], [-1.99, 4.18, 9.34], [-1.99, 2.84, 11.31], [0.0, 7.23, 11.25], [0.0, 5.71, 13.27], [-1.99, 4.16, 13.27], [-1.99, 2.85, 15.26], [0.0, 7.26, 15.26], [0.0, 5.71, 17.25], [-1.99, 4.16, 17.25], [-1.99, 2.85, 19.25], [0.0, 7.26, 19.25], [0.0, 5.71, 21.24], [-1.99, 4.16, 21.24], [-1.99, 2.85, 23.23], [0.0, 7.26, 23.23], [0.01, 5.73, 25.25], [-1.98, 4.17, 25.18], [-1.97, 2.85, 27.13], [0.02, 7.26, 27.25], [-0.02, 5.98, 29.46], [-1.94, 4.28, 29.01], [-7.0, 5.0, 43.43], [-3.94, 5.11, 41.94], [-1.94, 7.97, 42.37], [-4.98, 7.9, 40.3], [-3.09, 10.62, 40.48], [-1.97, 7.94, 38.7], [-3.97, 5.07, 38.75], [-6.97, 5.06, 37.12], [-4.97, 7.91, 37.12], [-3.98, 5.06, 35.55], [-1.96, 7.85, 35.38], [-4.84, 7.94, 33.77], [-6.94, 5.06, 33.79], [-1.89, 8.05, 31.95], [-3.87, 5.14, 32.25], [-5.1, 8.02, 30.67], [-3.01, 2.15, 43.43], [0.04, 2.25, 41.94], [2.04, 5.12, 42.37], [-1.0, 5.04, 40.3], [0.89, 7.77, 40.48], [2.01, 5.09, 38.7], [0.01, 2.22, 38.75], [-2.98, 2.2, 37.12], [-0.99, 5.06, 37.12], [0.07, 2.32, 35.39], [2.1, 5.15, 35.45], [-1.16, 5.04, 33.62], [-3.12, 2.07, 34.04], [1.88, 5.12, 32.17], [0.22, 1.77, 31.85], [-2.52, 2.7, 30.95]], "largest_force_eV_per_A": 0.051}, "notes_on_the_results": {"warnings": ["The joined cell has rearranged, moving an atom of Sn in LaSn₃ by 2.8 Å, and another search could end elsewhere."]}, "run_times": ["structure search with the learned potential PET-MAD and D3 (104 atoms): 182 s on 16 vCPUs (AMD EPYC).", "r²SCAN+rVV10 potentials and edges of a bulk crystal in our DFT code (4 atoms): 5 s on 16 vCPUs (AMD EPYC).", "HSE06 band edges of a bulk crystal in our DFT code (4 atoms): 8 s on 16 vCPUs (AMD EPYC).", "r²SCAN+rVV10 relaxation of a slab in our DFT code, 7 runs (32 to 104 atoms): 47 to 225 s each on 16 vCPUs (Intel Xeon).", "r²SCAN+rVV10 single point of a slab in our DFT code, 3 runs (104 atoms): 90 to 129 s each on 60 vCPUs (Intel Xeon).", "r²SCAN+rVV10 single point of a slab in our DFT code, 4 runs (32 to 72 atoms): 32 to 99 s each on 16 vCPUs (AMD EPYC, Intel Xeon)."]}